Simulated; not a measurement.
{"formula": "FrAg(NO3)2", "space_group": "C2/m", "property": "Bader charges", "method": {"name": "r²SCAN, with Bader's analysis of the density", "program": "our DFT code", "known_error": "In our tests on over 100 crystals, our DFT code's and VASP's mean charges of an element differed by 0.01 e in the median, and by about 0.3 e at most, in perchlorates, where our DFT code's match a calculation with all the electrons."}, "notes": ["A Bader charge is not an oxidation state: in a salt it's usually smaller, and in an alloy it also counts how the atoms share the space.", "Our own script averages the atoms' charges, and gives any maximum of the density on a bond between two like atoms of a non-metal or metalloid to those atoms.", "The values leave out spin–orbit coupling.", "The remaining notes are on the crystal's structure and ground state.", "Nearly all the compounds of Fr from which the hull is built are copies of like elements' compounds, so a missing competing phase is likelier than usual.", "r²SCAN puts Cu's and Ag's filled d levels too high, so such a compound's gap is typically 0.8 to 1.5 eV too narrow, and can close."], "values": {"mean_charges_e": {"Fr": 0.95, "Ag": 0.74, "N": 0.89, "O": -0.58}, "mean_basin_volumes_Å3": {"Fr": 40.5, "Ag": 21.1, "N": 5.2, "O": 15.0}}, "structure": {"cell": {"a": 20.844, "b": 5.669, "c": 5.509, "beta": 95.35}, "sites": [["Fr", "4i", 0.0915, 0, 0.2822], ["Ag", "4i", 0.3219, 0, 0.1827], ["N", "4i", 0.2596, 0, 0.6666], ["N", "4i", 0.4603, 0, 0.2356], ["O", "4i", 0.218, 0, 0.8147], ["O", "4i", 0.2424, 0, 0.4409], ["O", "4i", 0.3186, 0, 0.7392], ["O", "4i", 0.4802, 0, 0.7426], ["O", "8j", 0.0708, 0.3085, 0.7759]], "relaxed_in": "r²SCAN", "starting_structure": "a guess, made by putting other elements into another crystal's structure, with its cell estimated from like compounds, by learned potentials and a fit to DFT's volumes"}, "ground_state": {"method": "r²SCAN", "program": "our DFT code", "energy_above_hull_meV_per_atom": 0, "magnetic_order": "none"}, "run_times": {"this_property": ["Our DFT code, r²SCAN single point with Bader charges (20 atoms, 135 k-points): 29 s on 16 vCPUs (Intel Xeon)."]}}